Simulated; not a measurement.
{"reaction": "Sb(N(CH3)2)3 + HCl → Sb(N(CH3)2)2Cl + HN(CH3)2", "what": "Protolysis in the gas: the Cl of HCl takes the place of N(CH3)2 on Sb, and that leaves with its H.", "about": "One reaction of two uncharged molecules in the gas. The first is a precursor for atomic layer or chemical vapour deposition, a fragment of one or the product of its earlier exchanges, and the other a co-reactant, etchant, by-product or radical that it may meet. Such reactions run where doses overlap, and are only analogues of those on a surface. The reaction was listed by rule, so the same pair may react faster in another way, and its molecules may never have been made. Each is taken as a monomer, though some, such as BH3 and many of Al's, dimerise. Formulas show which atoms are joined, and no multiple bonds.", "method": {"program": "PySCF 2.15.1, in Gaussian basis sets with density fitting. Elements beyond Kr have scalar-relativistic core potentials, and lighter ones no relativity.", "search": "The learned potential OrbMol-v2 searched each molecule's shapes, conformers and spins. It sought the path from random guesses with the bonds half made, and by drawing the free molecules together, and followed each saddle down on both sides. Isomers of one complex are taken to interconvert freely.", "structures": "The lowest few forms of each molecule and the lowest path's saddles were relaxed in ωB97X-D3(BJ), in def2-TZVP with def2-SVP on C and H. So were that path's intermediates, and the reactants' complex and the deepest one where the potential binds them by over 34 kJ/mol, in one whole spin. That functional also gave the harmonic vibrations (by finite differences), the dipoles, the Mayer bond orders and the Hirshfeld charges, whose free atoms are spherical, spin-restricted Hartree–Fock ones.", "energies": "Single points on those structures in def2-TZVPD, with no counterpoise correction. ωB97M-V is the main method, and each molecule has the spin that is lowest in it. Open shells are unrestricted, and so is a singlet saddle, pair's complex or molecule with a partly filled d shell, where ωB97X-D3(BJ) finds that lower. Those states were tested for stability only in that functional, from which the others start. The d⁰ molecules of Cr, Ru and Os were tested too, unless a doubt says otherwise, but are taken as open shells only where all four functionals prefer that by 8 kJ/mol or more, since exact exchange favours it. Other singlet molecules are restricted and untested. r²SCAN has no exact exchange, and usually puts barriers too low. Spin–orbit coupling is left out, but for the levels of free O, OH and halogen atoms, which are from separate first-order PBE0 runs in our DFT code.", "thermal_terms": "Ideal gases at 1 bar, of rigid rotors with unscaled harmonic vibrations, each in one conformer. The entropy of modes under about 100 cm⁻¹ is damped by Grimme's formula. All the methods share these terms.", "rates": "Transition-state theory from the free reactants over each saddle, with Eckart's tunnelling. That is in series with their meeting, as hard spheres 5 Å across, and with the products' parting, by detailed balance with such a meeting (or for a single product, with its falling apart at kT/h). They're forward rates, in the limit of high pressure, with any complex in a steady state. An error of 10 kJ/mol changes one eightfold at 300 °C. The shared entropies' error can be tenfold too, and isn't in the spread."}, "known_errors": ["Against measurements on small molecules, ωB97M-V missed three of our five marks. Its reaction enthalpies are off by 7 kJ/mol on average (8%) in 27 cases with no transition metal, which passed, and by 20 (24%) in 14 with one, which missed. Its 16 rates of abstraction are off threefold on average, which passed. Its 12 other rates are off twentyfold, and their changes between like cases by 106%, which missed. The worst are its only two of transition metals: Ti(NMe2)4 with NH3 is ten million times too slow, for no known reason, and Fe(CO)4 with H2, which changes spin, 20,000 times too fast. Its 20 activation energies are off by 7 kJ/mol (42%), which missed. In that order CCSD(T), which lacks that Ti case, is off by 6%, 16%, elevenfold, eightfold and 21%. Four more cases have no calculated rate. Nearly all the rates are of silanes and germanes, and none is of Mo, W, Ru, Rh or Ir, nor of an exchange between centres, a silylation, an addition to an oxo or a transfer of O.", "In 47 random cases with a rate, most of them small, a separate search from other random starts gave one over ten times higher in 1 (2%), by 300,000 times, and over ten times lower in 2.", "DFT refines only the potential's lowest saddle for a stage, unless that fails. "], "molecules": {"Sb(N(CH3)2)3": {"spin": "singlet", "reacting_bonds": ["Sb–N 2.01 Å, order 0.89"], "charges_e": ["Sb +0.45"], "dipole_D": 0.31, "symmetry_number": 1}, "HCl": {"spin": "singlet", "reacting_bonds": ["H–Cl 1.28 Å, order 0.99"], "dipole_D": 1.26, "symmetry_number": 1}, "Sb(N(CH3)2)2Cl": {"spin": "singlet", "reacting_bonds": ["Sb–Cl 2.39 Å, order 0.91"], "charges_e": ["Sb +0.47"], "dipole_D": 2.34, "symmetry_number": 1}, "HN(CH3)2": {"spin": "singlet", "reacting_bonds": ["H–N 1.01 Å, order 0.98"], "dipole_D": 1.07, "symmetry_number": 1}}, "reaction_enthalpy_at_298_K_kJ_mol": {"ωB97M-V": -81.8, "PW6B95-D3(BJ)": -86.8, "PBE0-D3(BJ)": -85.5, "r²SCAN-D4": -86.0, "range": "5.0 kJ/mol, 6% of their mean size", "signs": "agree"}, "of_which_zero_point_kJ_mol": 13.8, "reaction_entropy_at_298_K_J_mol_K": 37.5, "ωB97M-V_reaction_free_energy_at_1_bar_kJ_mol": {"100 °C": -96.1, "200 °C": -100.0, "300 °C": -103.7, "400 °C": -107.4}, "paths": [{"whole_spin": "singlet", "tries": 88, "path": "The lowest found. A lower one may exist.", "stages": [{"no_barrier": "On the potential the free reactants can fall together into the products' complex with no barrier. ωB97X-D3(BJ) single points at 20 places on that approach, from +4 to -108 kJ/mol over those molecules in their lowest spins, show none over 4 kJ/mol, though one between two of them wouldn't show, and that functional and basis tend to bind more than ωB97M-V does."}], "lowest_complexes_found": [{"what": "the products' complex", "enthalpy_over_the_free_reactants_at_298_K_kJ_mol": {"ωB97M-V": -114.2, "PW6B95-D3(BJ)": -117.6, "PBE0-D3(BJ)": -118.6, "r²SCAN-D4": -117.5, "range": "4.4 kJ/mol, 4% of their mean size", "signs": "agree"}, "entropy_at_298_K_J_mol_K": -127.9, "parting": ["Sb–N 2.75 Å, order 0.13", "H–Cl 3.29 Å, order 0.00"], "forming": ["Sb–Cl 2.39 Å, order 0.88", "H–N 1.01 Å, order 0.96"], "charge_on_the_first_reactants_atoms_e": 0.12}]}], "rates": {"no_saddle": "The methods enter only by the reaction's free energy, so their agreement says nothing of the rate's error.", "°C": [100, 200, 300, 400], "log10_rate_constant_cm3_per_molecule_and_s": {"hard spheres": [-9.4, -9.4, -9.3, -9.3]}, "ωB97M-V_log10_chance_per_collision": [0.0, 0.0, 0.0, 0.0], "ωB97M-V_limited_at_300_°C_by": "the reactants' meeting, so this is only a ceiling, and the need to line up can make the real rate far lower"}, "run_times": ["search over shapes, conformers and spins, with the learned potential OrbMol-v2 (28 atoms): 161 s on 16 vCPUs (AMD EPYC).", "ωB97X-D3(BJ) relaxations and vibrations, and single points in four functionals, in PySCF (28 atoms): 1,837 s on 16 vCPUs (AMD EPYC).", "search over shapes, conformers and spins, with the learned potential OrbMol-v2, 3 runs (2 to 20 atoms): 10 to 70 s each on 4 vCPUs (AMD EPYC).", "ωB97X-D3(BJ) relaxations and vibrations, and single points in four functionals, in PySCF, 2 runs (2 to 10 atoms): 8 to 95 s each on 4 vCPUs (AMD EPYC).", "ωB97X-D3(BJ) relaxations and vibrations, and single points in four functionals, in PySCF (20 atoms): 2,877 s on 8 vCPUs (Intel Xeon).", "search for a reaction's path, with the learned potential OrbMol-v2 (30 atoms): 1,428 s on 16 vCPUs (AMD EPYC).", "ωB97X-D3(BJ) single points along a path, in PySCF (30 atoms): 494 s on 16 vCPUs (Intel Xeon).", "ωB97X-D3(BJ) relaxation of a complex, its vibrations, and single points in four functionals, in PySCF (30 atoms): 3,979 s on 16 vCPUs (AMD EPYC)."]}